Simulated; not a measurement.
{"film": "amorphous Ga–Zn oxide (Ga:Zn = 1:5)", "defect": "two H in an oxygen vacancy", "series": "Pairs of H in oxygen vacancies in amorphous Ga–Zn oxide (Ga:Zn = 1:5), from site to site", "method": "Plane-wave PAW DFT in our DFT code, at the one k-point (¼, ¼, ¼) and at the film's own fixed lattice. r²SCAN found the structures, with the middle of a smooth cutoff at 330 eV in the searches and then at 540 eV. HSE06, DD-PBE0 and HISS are single points at those structures, at 510 eV. DD-PBE0 has 1/ε∞ = 0.288 of exact exchange, by the film's calculated ε∞, and HISS is a double range-separated hybrid. An even number of electrons was relaxed without spin, and then tested for a lower magnetic state in r²SCAN, but in the hybrids only at saddles with a narrow gap. \"HSE06, relaxed\" is no single point, but has each structure converged again in HSE06. At each charge DFT relaxed starting structures about the site, and for a full shell that stayed there a learned potential proposed more. The lowest form at the site was taken, which needn't be the lowest in the cell. Where hops were searched, it then settled, step by step, into any lower minimum that it reaches with its electrons kept, either over less than 0.2 eV or, if that minimum is no hop away, by a way no higher than its lowest hop. Values are for the settled form unless they say otherwise. At charge 0 only forms with both H on metals were searched, and others may lie lower. At +2, which was searched less widely, the pair is H₂, or one H on metal with a hydroxyl near it. A hop moves an O or H by over 1.5 Å to another site, or changes what an H is bonded to. It keeps any trapped electrons at every minimum and saddle on its way, and in r²SCAN has a barrier back of at least 0.15 eV. Its barrier is r²SCAN's highest saddle over the start, with no zero-point energy or correction for images. Where it has several, those within 0.1 eV of that one were tested too, and some lower ones, as where its prefactor is large. Its rate adds the waiting time over any of them that lengthens the wait by a quarter or more in some method. An untested one may still be the slowest. A rate is along that one way, and counts no time in any minimum but the start. A hop's end may fall further. A single hop may be undone, so these aren't the activation energies of diffusion. Climbing-image nudged elastic bands (NEBs) ran towards the likeliest neighbouring minima. A saddle was sought at each hump, and any that converged was relaxed down both sides, until saddles, or NEBs with no hump, joined the two ends, or a few rounds had run. The lowest hops found are given, with each sort of end in turn. Rates are from harmonic transition-state theory with quantum modes and no thermal expansion, times Skodje and Truhlar's tunnelling factor for a parabolic barrier. A prefactor is one saddle's rate divided by exp(−barrier/kT), so it includes the zero-point energy, which the barrier leaves out. Every method's rate has r²SCAN's prefactor, in which any other mode within 15 cm⁻¹ of zero counts as 15. The modes are the whole cell's, at the lower cutoff. Structures and charges are r²SCAN's. In, Ga and Zn count as bonded to O within 2.65, 2.35 and 2.5 Å, and to H within 2.45, 2.2 and 2.25. A bond to O is broken or made if it passes that by 0.15 Å on both sides. Coordinates are in Å from the O, the vacant site, the H or the middle of two H.", "film's_making": "The film is modelled by 7 cubic, periodic and stoichiometric cells of 150 atoms, with no surface and no hydrogen of their own. A learned potential cooled each from a melt, at 30 K/ps from 1,900 to 700 K, at no pressure. Most compositions were cooled more slowly, but those like this one then tend to crystallise. 1 more of this film's cells was dropped for beginning to crystallise. r²SCAN relaxed the cells to zero pressure, though a cube keeps a shear stress of about 1 GPa, and aged them: it put a vacancy (neutral, and +2) or a proton at each O, or a hydride beside each metal atom, relaxed, undid that and relaxed again, and kept any form that was over 0.04 eV lower with no O–O or metal–metal bond. A wider search can still find lower ones. A sputtered or ALD film isn't made so, and its structure may differ.", "known_errors": "At 34 sites r²SCAN's search was repeated with twice the effort and another seed. Of their 50 lowest barriers, 37 stayed within 0.05 eV. The rest moved by a median of 24%, and three several-fold, mostly as the defect began in another form. At the full cutoff and with opposite finite differences, 12 hops' r²SCAN prefactors moved by 0.08 of a decade (root mean square; 20%), but the harmonic approximation itself wasn't tested. Converged again in cells eight times as large, in r²SCAN at the lower cutoff, 61 barriers moved by 0.10 eV (root mean square; 12% of their mean), and most where the defect rearranges the film widely. Nine more had saddles whose filled level lay over r²SCAN's conduction edge or within 0.3 eV of it, and at least four of those ionised. Even with their electrons kept at the defect, the nine fell by 25% on average (17% in HSE06 at those structures), and two by over 75%. At the same structures, 31 r²SCAN barriers differed in VASP by 0.05 eV (root mean square; 6%). Against the RPA at the same structures, 36 barriers of defects with H were on average 12% lower in r²SCAN, and 7 to 8% in HSE06 and DD-PBE0, while HISS's scattered by 12%. For 24 of bare vacancies, the root mean square difference was 5% in HSE06 and DD-PBE0, 10% in r²SCAN and 14% in HISS.", "lab_check": "We found no measured barrier or rate that is known to be this defect's, so these values are unchecked. Models of films' anneals and transistors' drift that were built on like calculations have missed their tests against measurements.", "cell": {"atoms": "Ga12 Zn60 O78", "side_Å": 12.43, "film's_density_g/cm³": 5.27}, "site": "cell 1, site 86 (Ga2Zn), an O that was chosen at random, apart from its cell's others", "charges": [{"charge": "0", "start": {"vacant_O_site_in_the_perfect_film": {"its_metals_(and_how_many_O_each_has)": "Ga at 1.80 Å (4 O), Ga at 1.82 Å (4 O), Zn at 1.96 Å (4 O)", "Bader_charge_e": -1.32, "electron's_potential_energy_over_the_mean_at_O_eV": -0.35}, "hydrogen_is": "two H on metals", "hydrogen": [{"nearest_O_Å": 2.728, "its_metals": "Ga at 1.59 Å (3 O), Zn at 1.77 Å (3 O)", "other_H_Å": 4.338, "Bader_charge_e": -0.43}, {"nearest_O_Å": 2.677, "its_metals": "Ga at 1.66 Å (3 O), Zn at 1.71 Å (3 O)", "other_H_Å": 4.338, "Bader_charge_e": -0.46}]}, "search": "181 relaxations at neighbouring places, 70 NEBs and 76 saddles", "hops": [{"hop": "H moves among the metals", "saddles_on_the_way": 1, "H_moves_Å": [0.12, 1.9], "film's_change": {"furthest_move": "O by 0.95 Å", "move_over_0.5_Å": "4 O and 1 Zn", "bonds_broken": "1 Ga–O and 1 Zn–O", "bonds_made": "1 Ga–O and 3 Zn–O"}, "saddle": {"its_unstable_mode_moves_most": "H", "hydrogen": [{"nearest_O_Å": 2.699, "its_metals": "Ga at 1.58 Å (3 O), Zn at 1.78 Å (3 O)", "other_H_Å": 3.757, "Bader_charge_e": -0.42}, {"nearest_O_Å": 2.514, "its_metals": "Ga at 1.65 Å (4 O)", "other_H_Å": 3.757, "Bader_charge_e": -0.46}], "atoms_within_3.5_Å_of_the_moving_H_xyz": "H 0.00 0.00 0.00; Ga -0.74 -0.01 -1.47; Zn 2.15 -0.21 -1.09; Zn -0.49 -0.12 2.38; O -0.70 1.90 -1.50; O 0.08 1.67 1.98; O -1.31 -1.90 -1.23; O -0.54 -1.94 1.68; O 0.72 -0.71 -2.53; Zn -0.46 2.69 0.27; Zn 1.30 -2.52 0.99; Zn -2.14 -2.13 0.51; O 2.94 0.99 0.19; Zn 2.07 1.42 1.84; O 2.74 -1.71 0.02; O -2.08 0.08 -2.81", "imaginary_wavenumber_cm⁻¹": 141}, "end": {"hydrogen_is": "two H on metals", "hydrogen": [{"nearest_O_Å": 2.69, "its_metals": "Ga at 1.58 Å (3 O), Zn at 1.78 Å (3 O)", "other_H_Å": 3.085, "Bader_charge_e": -0.42}, {"nearest_O_Å": 2.564, "its_metals": "Ga at 1.64 Å (4 O)", "other_H_Å": 3.085, "Bader_charge_e": -0.46}]}, "end_over_the_start_eV": {"r²SCAN": 0.09, "HSE06": 0.13, "DD-PBE0": 0.15, "HISS": 0.29, "HSE06, relaxed": 0.13}, "barrier_eV": {"r²SCAN": 0.25, "HSE06": 0.27, "DD-PBE0": 0.3, "HISS": 0.45, "HSE06, relaxed": 0.28}, "barrier's_range_across_methods": {"eV": 0.21, "percent_of_their_mean": 68}, "zero-point_change_eV": -0.07, "rates": {"100 °C": {"prefactor_THz": 13.0, "log10_of_the_rate_per_second": {"r²SCAN": 9.8, "HSE06": 9.4, "DD-PBE0": 9.1, "HISS": 7.0, "HSE06, relaxed": 9.4}, "range_in_decades": 2.8, "H's_rate_over_D's": 1.4}, "250 °C": {"prefactor_THz": 8.9, "log10_of_the_rate_per_second": {"r²SCAN": 10.6, "HSE06": 10.3, "DD-PBE0": 10.1, "HISS": 8.6, "HSE06, relaxed": 10.3}, "range_in_decades": 2.0, "H's_rate_over_D's": 1.2}, "400 °C": {"prefactor_THz": 7.4, "log10_of_the_rate_per_second": {"r²SCAN": 11.0, "HSE06": 10.8, "DD-PBE0": 10.6, "HISS": 9.5, "HSE06, relaxed": 10.8}, "range_in_decades": 1.6, "H's_rate_over_D's": 1.2}}}, {"hop": "H moves among the metals", "saddles_on_the_way": 1, "H_moves_Å": [0.07, 3.97], "film's_change": {"furthest_move": "Zn by 0.86 Å", "move_over_0.5_Å": "1 Zn and 1 Ga", "bonds_made": "1 Ga–O and 1 Zn–O"}, "saddle": {"its_unstable_mode_moves_most": "H", "hydrogen": [{"nearest_O_Å": 2.705, "its_metals": "Ga at 1.58 Å (3 O), Zn at 1.76 Å (3 O)", "other_H_Å": 5.38, "Bader_charge_e": -0.43}, {"nearest_O_Å": 2.465, "its_metals": "Zn at 1.64 Å (3 O), Zn at 2.21 Å (4 O)", "other_H_Å": 5.38, "Bader_charge_e": -0.43}], "atoms_within_3.5_Å_of_the_moving_H_xyz": "H 0.00 0.00 0.00; Zn 1.16 1.16 0.15; Zn 0.46 -0.96 1.94; Zn -0.72 -1.06 -1.91; O -0.85 0.81 -2.17; O 2.12 -0.15 1.34; O -2.72 0.38 -0.01; Ga -1.97 1.68 -1.00; O 0.15 -2.75 1.27; O -1.41 -0.39 2.66; O 1.74 1.84 -1.73; O 1.77 2.70 1.06", "imaginary_wavenumber_cm⁻¹": 168}, "end": {"hydrogen_is": "two H on metals", "hydrogen": [{"nearest_O_Å": 2.761, "its_metals": "Ga at 1.59 Å (3 O), Zn at 1.75 Å (3 O)", "other_H_Å": 7.635, "Bader_charge_e": -0.43}, {"nearest_O_Å": 2.792, "its_metals": "Zn at 1.57 Å (3 O)", "other_H_Å": 7.635, "Bader_charge_e": -0.4}]}, "end_over_the_start_eV": {"r²SCAN": -0.13, "HSE06": -0.16, "DD-PBE0": -0.16, "HISS": -0.11, "HSE06, relaxed": -0.16}, "barrier_eV": {"r²SCAN": 0.45, "HSE06": 0.46, "DD-PBE0": 0.47, "HISS": 0.55, "HSE06, relaxed": 0.46}, "barrier's_range_across_methods": {"eV": 0.1, "percent_of_their_mean": 21}, "zero-point_change_eV": -0.07, "rates": {"100 °C": {"prefactor_THz": 17.0, "log10_of_the_rate_per_second": {"r²SCAN": 7.1, "HSE06": 7.0, "DD-PBE0": 6.8, "HISS": 5.8, "HSE06, relaxed": 7.0}, "range_in_decades": 1.3, "H's_rate_over_D's": 1.6}, "250 °C": {"prefactor_THz": 11.0, "log10_of_the_rate_per_second": {"r²SCAN": 8.7, "HSE06": 8.6, "DD-PBE0": 8.5, "HISS": 7.8, "HSE06, relaxed": 8.6}, "range_in_decades": 0.9, "H's_rate_over_D's": 1.4}, "400 °C": {"prefactor_THz": 9.0, "log10_of_the_rate_per_second": {"r²SCAN": 9.6, "HSE06": 9.5, "DD-PBE0": 9.4, "HISS": 8.8, "HSE06, relaxed": 9.5}, "range_in_decades": 0.7, "H's_rate_over_D's": 1.3}}}, {"hop": "from two H on metals to one H on metal and a hydroxyl", "saddles_on_the_way": 1, "H_moves_Å": [2.68, 0.26], "film's_change": {"furthest_move": "Zn by 0.48 Å", "bonds_made": "1 Ga–O"}, "saddle": {"its_unstable_mode_moves_most": "H", "hydrogen": [{"nearest_O_Å": 1.391, "next_O_Å": 2.71, "between_those_O_Å": 2.87, "nearest_O's_metals": "Ga at 1.85 Å (4 O), Zn at 2.07 Å (4 O), Zn at 2.16 Å (3 O)", "its_metals": "Zn at 1.77 Å (3 O), Ga at 2.15 Å (3 O)", "other_H_Å": 4.555, "Bader_charge_e": 0.1}, {"nearest_O_Å": 2.55, "its_metals": "Zn at 1.63 Å (3 O), Ga at 1.87 Å (4 O)", "other_H_Å": 4.555, "Bader_charge_e": -0.47}], "atoms_within_3.5_Å_of_the_moving_H_xyz": "H 0.00 0.00 0.00; O 1.33 -0.14 0.39; Zn 0.67 0.41 -1.59; Ga -1.92 0.45 -0.84; Ga 1.17 0.77 2.00; O 0.86 -1.44 -2.13; Zn 0.89 -2.64 -0.54; O 0.08 -2.63 1.13; O -0.26 0.16 2.91; O 1.44 2.11 -1.81; O 1.21 2.56 1.58; Zn 0.05 -1.69 2.84; O -3.28 -0.48 0.06; Zn 3.22 -0.90 0.01", "imaginary_wavenumber_cm⁻¹": 1450}, "end": {"hydrogen_is": "one H on metal and a hydroxyl", "hydrogen": [{"nearest_O_Å": 0.995, "next_O_Å": 1.7, "between_those_O_Å": 2.69, "nearest_O's_metals": "Ga at 1.90 Å (4 O), Zn at 2.08 Å (4 O), Zn at 2.22 Å (3 O)", "other_H_Å": 5.217, "Bader_charge_e": 0.61}, {"nearest_O_Å": 2.544, "its_metals": "Zn at 1.63 Å (3 O), Ga at 1.80 Å (4 O)", "other_H_Å": 5.217, "Bader_charge_e": -0.46}], "trapped_electrons": {"of_the_highest_filled_level": "Ga with 3 O has 20% (and gains 0.74 e), Zn with 3 O has 18% (and gains 0.44 e)", "closest_of_those_metals": "Ga–Zn at 2.42 Å, against 3.41 in the perfect film"}}, "end_over_the_start_eV": {"r²SCAN": 0.18, "HSE06": 0.17, "DD-PBE0": 0.21, "HISS": 0.39, "HSE06, relaxed": 0.16}, "barrier_eV": {"r²SCAN": 1.76, "HSE06": 1.84, "DD-PBE0": 1.92, "HISS": 2.2, "HSE06, relaxed": 1.84}, "barrier's_range_across_methods": {"eV": 0.44, "percent_of_their_mean": 23}, "zero-point_change_eV": -0.14, "rates": {"100 °C": {"prefactor_THz": 9200.0, "log10_of_the_rate_per_second": {"r²SCAN": -7.8, "HSE06": -8.9, "DD-PBE0": -9.9, "HISS": -13.8, "HSE06, relaxed": -8.9}, "range_in_decades": 6.0, "H's_rate_over_D's": 8.0}, "250 °C": {"prefactor_THz": 1100.0, "log10_of_the_rate_per_second": {"r²SCAN": -1.9, "HSE06": -2.6, "DD-PBE0": -3.4, "HISS": -6.1, "HSE06, relaxed": -2.6}, "range_in_decades": 4.3, "H's_rate_over_D's": 2.8}, "400 °C": {"prefactor_THz": 570.0, "log10_of_the_rate_per_second": {"r²SCAN": 1.6, "HSE06": 1.0, "DD-PBE0": 0.4, "HISS": -1.7, "HSE06, relaxed": 1.0}, "range_in_decades": 3.3, "H's_rate_over_D's": 2.1}}}]}], "note_on_the_runs": "A run of rough relaxations has up to four, with the time of all and the steps of the longest.", "run_times": ["rough r²SCAN relaxations of a search, in our DFT code, 48 runs (151 atoms): 286 to 1,952 s each on 4 vCPUs (AMD EPYC, Intel Xeon).", "rough r²SCAN bands, with their saddles and descents, in our DFT code, 70 runs (151 atoms): 107 to 2,698 s each on 4 vCPUs (AMD EPYC, Intel Xeon).", "r²SCAN saddle search and single point, in our DFT code, 3 runs (151 atoms): 223 to 387 s each on 8 vCPUs (AMD EPYC, Intel Xeon).", "single points in HSE06, DD-PBE0, HISS, with the search for lower states, in our DFT code, 4 runs (151 atoms): 35 to 41 s each on one H100.", "HSE06 saddle search and single point, in our DFT code, 2 runs (151 atoms): 21 s each on one H100.", "r²SCAN relaxation and single point, in our DFT code, 3 runs (151 atoms): 118 to 495 s each on 8 vCPUs (AMD EPYC, Intel Xeon).", "HSE06 relaxation and single point, in our DFT code, 3 runs (151 atoms): 520 to 632 s each on 16 vCPUs (Intel Xeon 6975P-C).", "the whole cell's rough r²SCAN force constants, by finite differences, in our DFT code, 2 runs (151 atoms): 134 to 157 s each on one H100.", "the whole cell's rough r²SCAN force constants, by finite differences, in our DFT code, 2 runs (151 atoms): 3,496 to 3,685 s each on 16 vCPUs (Intel Xeon 6975P-C).", "single points in HSE06, DD-PBE0, HISS, with the search for lower states, in our DFT code, 2 runs (151 atoms): 940 to 1,719 s each on 16 vCPUs (Intel Xeon 6975P-C, Intel Xeon Platinum 8259CL).", "HSE06 saddle search and single point, in our DFT code (151 atoms): 641 s on 16 vCPUs (Intel Xeon 6975P-C)."]}